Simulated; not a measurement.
{"series": "The size of N on a site of P in crystals with a gap, at the charge 0", "what_changes": "the host", "about": "These values are gathered from the members' own records, and the series may have further members that aren't given here. A pair of members is compared in the methods that have both. The methods disagree on it if two put it in opposite orders, each by more than any stated margin, and it's otherwise too close to tell if one is within that margin. Signs are counted likewise. A percentage is null where the mean size is within the margin. Agreement between methods doesn't show that they're right.", "quantities": [{"quantity": "the relaxation volume, in Å³", "methods_and_checks": ["Plane-wave PAW DFT, from supercells' stresses, with each method on its own lattice. Against measurements, and as a share of their mean size, HSE06 missed the volumes of 12 dopants in Si, Ge, GaAs and diamond by 20% on average, the pressure shifts of 16 levels in Si, Ge, GaAs and InP by 19%, and the traceless dipoles of 6 defects in Si and diamond by 26%, with every clear sign right. Most of those levels' shifts are largely the band's own. No other host was checked, and so no oxide or nitride."], "members": [{"member": "zinc-blende GaP", "HSE06": -22.6, "DD-r²SCAN": -21.9, "r²SCAN": -21.8}, {"member": "zinc-blende InP", "HSE06": -25.6, "DD-r²SCAN": -25.2, "r²SCAN": -25.2}], "agreement": {"margin": 0.7, "all methods": {"on_each_member's_sign": {"agree": 2, "disagree": 0}, "on_each_pair's_order": {"agree": 1, "disagree": 0}}, "DD-r²SCAN against HSE06": {"on_each_member's_sign": {"agree": 2, "disagree": 0}, "on_each_pair's_order": {"agree": 1, "disagree": 0}, "mean_difference": 0.55, "mean_absolute_difference_as_percent_of_the_mean_size": 2.3, "mean_absolute_difference_in_changes_between_members_as_percent_of_their_mean_size": 10.0}, "r²SCAN against HSE06": {"on_each_member's_sign": {"agree": 2, "disagree": 0}, "on_each_pair's_order": {"agree": 1, "disagree": 0}, "mean_difference": 0.6, "mean_absolute_difference_as_percent_of_the_mean_size": 2.5, "mean_absolute_difference_in_changes_between_members_as_percent_of_their_mean_size": 13.3}}}]}